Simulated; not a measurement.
{"property": "nucleation of a metal on a surface: a small cluster, flat against heaped", "metal": "Pd", "atoms": 3, "substrate": "Cu(111)", "series": ["Pd clusters on Cu(111), by the number of atoms", "Clusters of 3 atoms on Cu(111), by the metal", "Clusters of 3 Pd atoms, by the substrate"], "slab": "The slab was cut from the bulk crystal, and its lowest 32 atoms are held. Its cell has 64 atoms.", "method": "Plane-wave PAW DFT, with a dipole correction, a 3×3 k-mesh and 0.15 eV of Gaussian smearing, from which the energies are extrapolated to none. r²SCAN+rVV10 (cutoff 450 eV) chose the structures. RPBE (420 eV) and PBEsol (420 eV) relaxed those again wherever they give a value, with no wider search. Each of these has its own lattice constant. In the DFT code each final energy had a search for lower electronic states with collinear spins, which doesn't try every magnetic order. There is no spin–orbit, zero-point or thermal term, and no vibrations were calculated. The free atom is in each method's lowest state, which needn't be the real atom's.", "search": "The learned potentials PET-MAD-S v1.6.0 and PET-OMat-S v1.0.0 (with D3) relaxed 200 random, grown and altered starts, and any that split or came within 4.3 Å of its periodic image was dropped. r²SCAN+rVV10 at 450 eV on a 2×2 k-mesh shifted off Γ began to relax 10 of their low structures, and went on with 6, of which 2 had the full settings. A potential also chose some of the relaxations' steps, but every structure here ends on DFT's own forces (at most 0.06 eV/Å, or 0.08 in the other relaxed methods).", "definitions": "A cluster is heaped if an atom sits on top of others, or stands over 1.2 Å above one and clearly further from the slab, so an upright one counts. Any other is called flat, and can be tilted, puckered or even three-dimensional. Either may be a saddle. One under which a bond of the slab has parted counts apart, as reacted. Reactions, alloying and defects weren't searched for. But for their difference, the energies are of the lower of flat and heaped, and a positive binding is a gain.", "known_errors": "This method missed our own marks against measurements. In r²SCAN+rVV10, dimers' binding on metals had a median error of 47% (0.09 eV; always guessing the measured median gives 34%), too strong in 6 of 14, with the right sign in 10 of 11 changes over 0.1 eV. Lone atoms' binding, nearly all on metals, had a median error of 26% (0.53 eV; always guessing the measured median gives 15%), too strong in 21 of 26, with the right sign in 48 of 62 changes over 0.1 eV. Whether the flat cluster of six is the lower gave the observed wetting in 50 of 59 pairs, and wrongly said 'wets' in 9 and 'does not wet' in 0, while guessing that metals alone are wetted gets 50. No nitride, silica or passivated face was among these. A search of twice the effort from another seed, on 25 random pairs of this sort, ended over 0.1 eV lower for 8 of 129 structures and as much higher for 1 (by at most 1.2 eV, or 11% of that one's binding against free atoms). It found 6 forms that the first hadn't, and missed 3. With a denser mesh (and a metal one layer thicker) or a wider sheet, the binding per atom of 12 clusters of four against free atoms moved by at most 0.09 eV (2%). Heaped less flat moved by at most 0.11 eV (10% of its mean size), but for one case whose new search missed the lowest heap, by 2.0 eV.", "doubts": ["Bulk Pd is magnetic in r²SCAN+rVV10 and RPBE, which the real metal isn't."], "energies_eV": {"binding per atom, against lone adatoms": {"r²SCAN+rVV10": 0.3, "RPBE": 0.22, "PBEsol": 0.33}, "binding of the last atom, against a lone adatom": {"r²SCAN+rVV10": 0.55, "RPBE": 0.39, "PBEsol": 0.59}, "energy per atom over the bulk metal": {"r²SCAN+rVV10": 0.59, "RPBE": 0.36, "PBEsol": 0.65}, "binding per atom, against free atoms": {"r²SCAN+rVV10": 3.85, "RPBE": 2.73, "PBEsol": 3.8}}, "agreement_on_the_sign": {"binding per atom, against lone adatoms": "all 3 methods agree"}, "forms_not_found": {"heaped": "Of the heaped structures that r²SCAN+rVV10 followed, 2 became flat."}, "structures_in_r²SCAN+rVV10": {"surface_cell_ang": [[10.07, 0.0], [5.04, 8.72]], "flat": {"shape": "planar", "raised_atoms": 0, "distances_between_neighbours_ang": [2.72, 2.72, 2.72], "each_atom's_nearest_in_the_slab_ang": ["Cu 2.45, Cu 2.51, Cu 2.51", "Cu 2.45, Cu 2.51, Cu 2.51", "Cu 2.45, Cu 2.51, Cu 2.51"], "heights_over_the_clean_slab's_highest_atom_but_H_ang": [1.98, 1.98, 1.98], "largest_move_of_a_slab_atom_but_H_ang": 0.07, "bader_charge_e": -0.52, "atoms'_Hirshfeld_moments_muB": [0.0, 0.0, 0.0], "moment_of_the_cell_muB": 0.0, "work_function_eV": 4.57, "binding_within_the_cluster_lifted_off_and_frozen_eV": 3.73, "binding_of_that_frozen_cluster_to_the_slab_eV": 7.82, "distance_to_its_periodic_image_ang": 7.3, "atoms_from_its_middle_ang": ["Pd 0.00 1.57 0.00", "Pd -1.36 -0.79 0.00", "Pd 1.36 -0.78 0.00"], "nearest_slab_atoms_ang": ["Cu -2.57 -1.48 -2.01", "Cu 2.57 -1.48 -2.01", "Cu 0.00 2.97 -2.01", "Cu 1.30 0.75 -1.98", "Cu -1.30 0.75 -1.99", "Cu 0.00 -1.50 -1.98"]}}, "lone_adatom": {"binding_against_the_free_atom_eV": {"r²SCAN+rVV10": 3.55, "RPBE": 2.52, "PBEsol": 3.47}, "in_r²SCAN+rVV10": {"each_atom's_nearest_in_the_slab_ang": ["Cu 2.43, Cu 2.43, Cu 2.43"], "heights_over_the_clean_slab's_highest_atom_but_H_ang": [1.89], "largest_move_of_a_slab_atom_but_H_ang": 0.07, "bader_charge_e": -0.2, "atoms'_Hirshfeld_moments_muB": [0.0], "moment_of_the_cell_muB": 0.0, "work_function_eV": 4.66}}, "free_atom's_unpaired_electrons": {"r²SCAN+rVV10": 0.0, "RPBE": 0.0, "PBEsol": 0.0}, "bulk_metal_cohesive_energy_eV": {"r²SCAN+rVV10": 4.44, "RPBE": 3.09, "PBEsol": 4.44}, "clean_slab_in_r²SCAN+rVV10": {"work_function_eV": 4.93}, "other_runs": "Those of the lone adatom, the clean slab and the other references are in this pair's record of two atoms, and each smaller cluster's in its own.", "run_times": ["search for a cluster's structures on the learned potential PET-MAD-S v1.6.0 (67 atoms): 420 s on 8 vCPUs (AMD EPYC).", "search for a cluster's structures on the learned potential PET-OMat-S v1.0.0 (67 atoms): 316 s on 8 vCPUs (AMD EPYC).", "r²SCAN+rVV10 points of a first look at a cluster (first steps chosen on PET-MAD-S v1.6.0, corrected to them), in the DFT code, 3 runs (67 atoms): 126 to 162 s each on 8 vCPUs (AMD EPYC 9755, Intel Xeon).", "r²SCAN+rVV10 points of a first look at a cluster (first steps chosen on PET-OMat-S v1.0.0, corrected to them), in the DFT code, 7 runs (67 atoms): 85 to 178 s each on 8 vCPUs (AMD EPYC 9755, Intel Xeon).", "r²SCAN+rVV10 points that relax a cluster (first steps chosen on PET-OMat-S v1.0.0, corrected to them), in the DFT code, 2 runs (67 atoms): 292 to 313 s each on 8 vCPUs (Intel Xeon).", "r²SCAN+rVV10 points that relax a cluster, with the search for lower states (first steps chosen on PET-MAD-S v1.6.0, corrected to them), in the DFT code, 2 runs (67 atoms): 369 to 435 s each on 16 vCPUs (AMD EPYC, Intel Xeon).", "RPBE points that relax a cluster, with the search for lower states (first steps chosen on PET-MAD-S v1.6.0, corrected to them), in the DFT code (67 atoms): 336 s on 16 vCPUs (AMD EPYC).", "PBEsol points that relax a cluster, with the search for lower states (first steps chosen on PET-MAD-S v1.6.0, corrected to them), in the DFT code (67 atoms): 189 s on 16 vCPUs (AMD EPYC).", "r²SCAN+rVV10 single points of a cluster lifted off its slab, with the search for lower states, in the DFT code (3 atoms): 260 s on 8 vCPUs (AMD EPYC 9755)."]}